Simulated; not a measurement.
{"reaction": "SiCl(CH3)3 + HCl → SiCl2(CH3)2 + CH4", "what": "Protolysis in the gas: the Cl of HCl takes the place of CH3 on Si, and that leaves with its H.", "about": "One reaction of two uncharged molecules in the gas. The first is a precursor for atomic layer or chemical vapour deposition, a fragment of one or the product of its earlier exchanges, and the other a co-reactant, etchant, by-product or radical that it may meet. Such reactions run where doses overlap, and are only analogues of those on a surface. The reaction was listed by rule, so the same pair may react faster in another way, and its molecules may never have been made. Each is taken as a monomer, though some, such as BH3 and many of Al's, dimerise. Formulas show which atoms are joined, and no multiple bonds.", "method": {"program": "PySCF 2.15.1, in Gaussian basis sets with density fitting. Elements beyond Kr have scalar-relativistic core potentials, and lighter ones no relativity.", "search": "The learned potential OrbMol-v2 searched each molecule's shapes, conformers and spins. It sought the path from random guesses with the bonds half made, and by drawing the free molecules together, and followed each saddle down on both sides. Isomers of one complex are taken to interconvert freely.", "structures": "The lowest few forms of each molecule and the lowest path's saddles were relaxed in ωB97X-D3(BJ), in def2-TZVP with def2-SVP on C and H. So were that path's intermediates, and the reactants' complex and the deepest one where the potential binds them by over 34 kJ/mol, in one whole spin. That functional also gave the harmonic vibrations (by finite differences), the dipoles, the Mayer bond orders and the Hirshfeld charges, whose free atoms are spherical, spin-restricted Hartree–Fock ones.", "energies": "Single points on those structures in def2-TZVPD, with no counterpoise correction. ωB97M-V is the main method, and each molecule has the spin that is lowest in it. Open shells are unrestricted, and so is a singlet saddle, pair's complex or molecule with a partly filled d shell, where ωB97X-D3(BJ) finds that lower. Those states were tested for stability only in that functional, from which the others start. The d⁰ molecules of Cr, Ru and Os were tested too, unless a doubt says otherwise, but are taken as open shells only where all four functionals prefer that by 8 kJ/mol or more, since exact exchange favours it. Other singlet molecules are restricted and untested. r²SCAN has no exact exchange, and usually puts barriers too low. Spin–orbit coupling is left out, but for the levels of free O, OH and halogen atoms, which are from separate first-order PBE0 runs in our DFT code.", "CCSD(T)": "On restricted Hartree–Fock orbitals with a frozen core, in def2-TZVPP, plus MP2's change on going to def2-QZVPP. It isn't extrapolated to a complete basis. Transition metals' outer s and p shells, and the d shells of Ga to Br and In to I, are correlated in these valence bases with no counterpoise correction, which overbinds their saddles and complexes (by up to 26 kJ/mol, or 39%, in a few tests in MP2).", "thermal_terms": "Ideal gases at 1 bar, of rigid rotors with unscaled harmonic vibrations, each in one conformer. The entropy of modes under about 100 cm⁻¹ is damped by Grimme's formula. All the methods share these terms.", "rates": "Transition-state theory from the free reactants over each saddle, with Eckart's tunnelling. That is in series with their meeting, as hard spheres 5 Å across, and with the products' parting, by detailed balance with such a meeting (or for a single product, with its falling apart at kT/h). They're forward rates, in the limit of high pressure, with any complex in a steady state. An error of 10 kJ/mol changes one eightfold at 300 °C. The shared entropies' error can be tenfold too, and isn't in the spread."}, "known_errors": ["Against measurements on small molecules, ωB97M-V missed three of our five marks. Its reaction enthalpies are off by 7 kJ/mol on average (8%) in 27 cases with no transition metal, which passed, and by 20 (24%) in 14 with one, which missed. Its 16 rates of abstraction are off threefold on average, which passed. Its 12 other rates are off twentyfold, and their changes between like cases by 106%, which missed. The worst are its only two of transition metals: Ti(NMe2)4 with NH3 is ten million times too slow, for no known reason, and Fe(CO)4 with H2, which changes spin, 20,000 times too fast. Its 20 activation energies are off by 7 kJ/mol (42%), which missed. In that order CCSD(T), which lacks that Ti case, is off by 6%, 16%, elevenfold, eightfold and 21%. Four more cases have no calculated rate. Nearly all the rates are of silanes and germanes, and none is of Mo, W, Ru, Rh or Ir, nor of an exchange between centres, a silylation, an addition to an oxo or a transfer of O.", "In 47 random cases with a rate, most of them small, a separate search from other random starts gave one over ten times higher in 1 (2%), by 300,000 times, and over ten times lower in 2.", "DFT refines only the potential's lowest saddle for a stage, unless that fails. "], "molecules": {"SiCl(CH3)3": {"spin": "singlet", "reacting_bonds": ["Si–C 1.86 Å, order 1.15"], "charges_e": ["Si +0.39"], "dipole_D": 2.32, "symmetry_number": 3}, "HCl": {"spin": "singlet", "reacting_bonds": ["H–Cl 1.28 Å, order 0.99"], "dipole_D": 1.26, "symmetry_number": 1}, "SiCl2(CH3)2": {"spin": "singlet", "reacting_bonds": ["Si–Cl 2.06 Å, order 1.15"], "charges_e": ["Si +0.38"], "dipole_D": 2.48, "symmetry_number": 2}, "CH4": {"spin": "singlet", "reacting_bonds": ["H–C 1.10 Å, order 1.00"], "dipole_D": 0.0, "symmetry_number": 12}}, "reaction_enthalpy_at_298_K_kJ_mol": {"ωB97M-V": -99.7, "PW6B95-D3(BJ)": -103.8, "PBE0-D3(BJ)": -99.1, "r²SCAN-D4": -103.5, "CCSD(T)": -98.1, "range": "5.7 kJ/mol, 6% of their mean size", "signs": "agree"}, "of_which_zero_point_kJ_mol": 7.8, "reaction_entropy_at_298_K_J_mol_K": -3.2, "ωB97M-V_reaction_free_energy_at_1_bar_kJ_mol": {"100 °C": -98.5, "200 °C": -97.9, "300 °C": -97.1, "400 °C": -96.2}, "paths": [{"whole_spin": "singlet", "tries": 128, "path": "The lowest found. A lower one may exist.", "stages": [{"saddle_between": "the reactants' complex and the products' complex, by descents on the potential, whose saddle is like this one", "imaginary_mode_cm-1": "424i", "enthalpy_over_the_free_reactants_at_298_K_kJ_mol": {"ωB97M-V": 150.0, "PW6B95-D3(BJ)": 144.1, "PBE0-D3(BJ)": 136.6, "r²SCAN-D4": 134.5, "CCSD(T)": 162.9, "range": "28.4 kJ/mol, 20% of their mean size", "signs": "agree"}, "of_which_zero_point_kJ_mol": 6.9, "entropy_at_298_K_J_mol_K": -144.6, "parting": ["Si–C 2.14 Å, order 0.61", "H–Cl 1.77 Å, order 0.31"], "forming": ["Si–Cl 2.63 Å, order 0.44", "H–C 1.24 Å, order 0.52"], "other_bonds_between_the_two": ["Si–H 1.82 Å, order 0.16"], "charge_on_the_first_reactants_atoms_e": 0.26, "structure_Å": "C 0.00 0.00 0.00; H 1.09 0.03 -0.10; H -0.31 0.98 0.40; H -0.48 -0.16 -0.98; Si -0.48 -1.34 1.18; C 0.48 -2.88 1.57; H 1.54 -2.71 1.37; H 0.39 -3.11 2.64; H 0.10 -3.73 0.98; C -1.70 -0.66 2.80; H -1.58 -0.13 3.76; H -2.10 -1.66 3.02; H -2.37 -0.07 2.16; Cl -2.22 -2.13 0.26; Cl 1.27 -0.19 2.78; H -0.47 -0.48 2.77"}]}], "rates": {"°C": [100, 200, 300, 400], "log10_rate_constant_cm3_per_molecule_and_s": {"ωB97M-V": [-34.9, -30.4, -27.4, -25.3], "PW6B95-D3(BJ)": [-34.1, -29.7, -26.8, -24.8], "PBE0-D3(BJ)": [-33.1, -28.9, -26.2, -24.2], "r²SCAN-D4": [-32.8, -28.7, -26.0, -24.0], "CCSD(T)": [-36.7, -31.8, -28.6, -26.3], "range": [3.9, 3.1, 2.6, 2.3]}, "ωB97M-V_log10_chance_per_collision": [-25.6, -21.1, -18.1, -16.0], "ωB97M-V_limited_at_300_°C_by": "a saddle", "ωB97M-V_tunnelling_factor_at_the_highest_saddle": [1.1, 1.1, 1.0, 1.0]}, "run_times": ["search over shapes, conformers and spins, with the learned potential OrbMol-v2, 4 runs (2 to 14 atoms): 9 to 29 s each on 4 vCPUs (AMD EPYC, Intel Xeon).", "ωB97X-D3(BJ) relaxations and vibrations, and single points in four functionals, in PySCF, 2 runs (11 to 14 atoms): 169 to 279 s each on 8 vCPUs (Intel Xeon).", "ωB97X-D3(BJ) relaxations and vibrations, and single points in four functionals, in PySCF, 2 runs (2 to 5 atoms): 8 to 15 s each on 4 vCPUs (AMD EPYC).", "search for a reaction's path, with the learned potential OrbMol-v2, 2 runs (16 atoms): 395 to 441 s each on 16 vCPUs (AMD EPYC).", "ωB97X-D3(BJ) saddle search and vibrations, and single points in four functionals, in PySCF (16 atoms): 650 s on 8 vCPUs (AMD EPYC).", "CCSD(T) in a triple-zeta basis, and MP2 in that and a quadruple-zeta one, in PySCF, 2 runs (14 to 16 atoms): 504 to 1,980 s each on 16 vCPUs (AMD EPYC).", "CCSD(T) in a triple-zeta basis, and MP2 in that and a quadruple-zeta one, in PySCF, 2 runs (2 to 5 atoms): 4 to 7 s each on 4 vCPUs (AMD EPYC).", "CCSD(T) in a triple-zeta basis, and MP2 in that and a quadruple-zeta one, in PySCF (11 atoms): 628 s on 8 vCPUs (AMD EPYC)."]}